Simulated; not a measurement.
{"property": "nucleation of a metal on a surface: a small cluster, flat against heaped", "metal": "Mo", "atoms": 2, "substrate": "bare monoclinic HfO₂(-111)", "series": ["Mo clusters on bare monoclinic HfO₂(-111), by the number of atoms", "Clusters of 2 atoms on bare monoclinic HfO₂(-111), by the metal", "Clusters of 2 Mo atoms, by the substrate"], "slab": "The slab was cut from the bulk crystal, with 3 trilayers, of which the lowest is held. Its back is bare and relaxed. Its cell has 108 atoms.", "method": "Plane-wave PAW DFT, with a dipole correction, a 2×2 k-mesh and 0.03 eV of Gaussian smearing, from which the energies are extrapolated to none. r²SCAN+rVV10 (cutoff 570 eV) chose the structures. PBEsol (510 eV) and rev-vdW-DF2 (510 eV) relaxed those again wherever they give a value, with no wider search. All are on r²SCAN+rVV10's lattice. HSE06+D3(BJ) (510 eV) gives single points on r²SCAN+rVV10's structures. In the DFT code each final energy had a search for lower electronic states with collinear spins, which doesn't try every magnetic order. There is no spin–orbit, zero-point or thermal term, and no vibrations were calculated. The free atom is in each method's lowest state, which needn't be the real atom's.", "search": "The learned potentials PET-MAD-S v1.6.0 and PET-OMat-S v1.0.0 (with D3) and a third one relaxed 350 random, grown and altered starts, and any that split or came within 4.3 Å of its periodic image was dropped. r²SCAN+rVV10 at 450 eV on a 1×1 k-mesh shifted off Γ began to relax 15 of their low structures, and went on with 5, of which 2 had the full settings. A potential also chose some of the relaxations' steps, but every structure here ends on DFT's own forces (at most 0.06 eV/Å, or 0.08 in the other relaxed methods).", "definitions": "A cluster is heaped if an atom sits on top of others, or stands over 1.2 Å above one and clearly further from the slab, so an upright one counts. Any other is called flat, and can be tilted, puckered or even three-dimensional. Either may be a saddle. One under which a bond of the slab has parted counts apart, as reacted. Reactions, alloying and defects weren't searched for. But for their difference, the energies are of the lower of flat and heaped, and a positive binding is a gain.", "known_errors": "This method missed our own marks against measurements. In r²SCAN+rVV10, dimers' binding on metals had a median error of 47% (0.09 eV; always guessing the measured median gives 34%), too strong in 6 of 14, with the right sign in 10 of 11 changes over 0.1 eV. Lone atoms' binding, nearly all on metals, had a median error of 26% (0.53 eV; always guessing the measured median gives 15%), too strong in 21 of 26, with the right sign in 48 of 62 changes over 0.1 eV. Whether the flat cluster of six is the lower gave the observed wetting in 50 of 59 pairs, and wrongly said 'wets' in 9 and 'does not wet' in 0, while guessing that metals alone are wetted gets 50. No nitride, silica or passivated face was among these. A search of twice the effort from another seed, on 25 random pairs of this sort, ended over 0.1 eV lower for 8 of 129 structures and as much higher for 1 (by at most 1.2 eV, or 11% of that one's binding against free atoms). It found 6 forms that the first hadn't, and missed 3. With a denser mesh (and a metal one layer thicker) or a wider sheet, the binding per atom of 12 clusters of four against free atoms moved by at most 0.09 eV (2%). Heaped less flat moved by at most 0.11 eV (10% of its mean size), but for one case whose new search missed the lowest heap, by 2.0 eV.", "doubts": ["Some of these results are doubtful; see the notes after them."], "energies_eV": {"binding per atom, against lone adatoms": {"r²SCAN+rVV10": 1.49, "PBEsol": 2.32, "rev-vdW-DF2": 2.13, "HSE06+D3(BJ)": 1.32}, "binding of the last atom, against a lone adatom": {"r²SCAN+rVV10": 2.98, "PBEsol": 4.64, "rev-vdW-DF2": 4.25, "HSE06+D3(BJ)": 2.65}, "energy per atom over the bulk metal": {"r²SCAN+rVV10": 3.32, "PBEsol": 3.37, "rev-vdW-DF2": 3.21}, "binding per atom, against free atoms": {"r²SCAN+rVV10": 2.67, "PBEsol": 3.75, "rev-vdW-DF2": 3.55, "HSE06+D3(BJ)": 2.62}}, "agreement_on_the_sign": {"binding per atom, against lone adatoms": "all 4 methods agree"}, "forms_not_found": {"heaped": "Of the heaped structures that r²SCAN+rVV10 followed, 4 became flat."}, "structures_in_r²SCAN+rVV10": {"surface_cell_ang": [[11.87, 0.0], [-4.94, 11.03]], "flat": {"shape": "a line", "raised_atoms": 0, "distances_between_neighbours_ang": [2.01], "each_atom's_nearest_in_the_slab_ang": ["O 2.16", "O 2.14, O 2.31"], "heights_over_the_clean_slab's_highest_atom_but_H_ang": [1.23, 1.04], "largest_move_of_a_slab_atom_but_H_ang": 0.27, "bader_charge_e": 0.37, "atoms'_Hirshfeld_moments_muB": [0.0, 0.0], "moment_of_the_cell_muB": 0.0, "highest_filled_and_lowest_empty_level_on_the_mesh_from_the_vacuum_eV": [-4.08, -2.92], "binding_within_the_cluster_lifted_off_and_frozen_eV": 2.59, "binding_of_that_frozen_cluster_to_the_slab_eV": 2.76, "distance_to_its_periodic_image_ang": 10.9, "atoms_from_its_middle_ang": ["Mo 0.53 0.85 0.09", "Mo -0.53 -0.85 -0.09"], "nearest_slab_atoms_ang": ["O -2.36 -1.32 -1.10", "O 1.28 1.27 -1.89", "O 0.43 -2.44 -1.47", "Hf -0.79 1.66 -2.48", "O -0.35 -0.35 -3.10", "Hf -1.34 -2.27 -2.69", "Hf 1.70 -0.83 -2.23"]}}, "states_in_HSE06+D3(BJ)": {"flat": {"moment_of_the_cell_muB": 0.0, "highest_filled_and_lowest_empty_level_on_the_mesh_from_the_vacuum_eV": [-4.26, -2.51]}, "clean slab": {"band_edges_from_the_vacuum_on_a_2x2_mesh_through_Gamma_eV": [-7.52, -1.91]}}, "lone_adatom": {"binding_against_the_free_atom_eV": {"r²SCAN+rVV10": 1.18, "PBEsol": 1.43, "rev-vdW-DF2": 1.43, "HSE06+D3(BJ)": 1.3}, "in_r²SCAN+rVV10": {"each_atom's_nearest_in_the_slab_ang": ["O 1.99"], "heights_over_the_clean_slab's_highest_atom_but_H_ang": [1.19], "largest_move_of_a_slab_atom_but_H_ang": 0.34, "bader_charge_e": 0.29, "atoms'_Hirshfeld_moments_muB": [3.8], "moment_of_the_cell_muB": 4.0, "highest_filled_and_lowest_empty_level_on_the_mesh_from_the_vacuum_eV": [-3.96, -2.76]}}, "free_atom's_unpaired_electrons": {"r²SCAN+rVV10": 6.0, "PBEsol": 6.0, "rev-vdW-DF2": 6.0, "HSE06+D3(BJ)": 6.0}, "bulk_metal_cohesive_energy_eV": {"r²SCAN+rVV10": 5.99, "PBEsol": 7.12, "rev-vdW-DF2": 6.76}, "clean_slab_in_r²SCAN+rVV10": {"band_edges_from_the_vacuum_on_a_2x2_mesh_through_Gamma_eV": [-6.84, -2.35]}, "notes_on_the_results": {"doubts": ["With 1 Mo a reacted structure lies lower in r²SCAN+rVV10, so the intact ones that the energies use are only metastable."]}, "run_times": ["relaxations with a learned potential, and not DFT, 5 runs (109 to 110 atoms): 1 to 14 s each on one shared H100.", "search for a cluster's structures on the learned potential PET-MAD-S v1.6.0, 2 runs (109 to 110 atoms): 305 to 802 s each on 8 vCPUs (AMD EPYC, Intel Xeon).", "search for a cluster's structures on the learned potential PET-OMat-S v1.0.0, 2 runs (109 to 110 atoms): 186 to 434 s each on 8 vCPUs (Intel Xeon).", "r²SCAN+rVV10 points of a first look at a cluster, in the DFT code, 11 runs (109 to 110 atoms): 231 to 938 s each on 8 vCPUs (AMD EPYC).", "r²SCAN+rVV10 points of a first look at a cluster (first steps chosen on PET-MAD-S v1.6.0, corrected to them), in the DFT code, 6 runs (109 to 110 atoms): 300 to 1,191 s each on 8 vCPUs (AMD EPYC).", "r²SCAN+rVV10 points of a first look at a cluster (first steps chosen on PET-OMat-S v1.0.0, corrected to them), in the DFT code, 9 runs (109 to 110 atoms): 241 to 485 s each on 8 vCPUs (AMD EPYC).", "r²SCAN+rVV10 points that relax a cluster (first steps chosen on PET-MAD-S v1.6.0, corrected to them), in the DFT code, 4 runs (109 to 110 atoms): 72 to 1,856 s each on 8 vCPUs (AMD EPYC).", "r²SCAN+rVV10 points that relax a cluster, in the DFT code, 5 runs (109 to 110 atoms): 137 to 502 s each on 8 vCPUs (AMD EPYC).", "r²SCAN+rVV10 points that relax a cluster, with the search for lower states (first steps chosen on PET-MAD-S v1.6.0, corrected to them), in the DFT code, 3 runs (109 to 110 atoms): 733 to 3,915 s each on 16 vCPUs (AMD EPYC).", "PBEsol points that relax a cluster, with the search for lower states (first steps chosen on PET-MAD-S v1.6.0, corrected to them), in the DFT code (110 atoms): 598 s on 16 vCPUs (AMD EPYC).", "rev-vdW-DF2 points that relax a cluster, with the search for lower states (first steps chosen on PET-MAD-S v1.6.0, corrected to them), in the DFT code (110 atoms): 512 s on 16 vCPUs (AMD EPYC).", "HSE06+D3(BJ) single point of a cluster on its slab, with the search for lower states, in the DFT code, 2 runs (109 to 110 atoms): 115 to 537 s each on one H200.", "r²SCAN+rVV10 single points of a cluster lifted off its slab, with the search for lower states, in the DFT code (2 atoms): 63 s on 8 vCPUs (AMD EPYC).", "r²SCAN+rVV10 relaxation of a clean slab (108 atoms): 353 s on 16 vCPUs (AMD EPYC).", "test of whether clusters break a slab's bonds, on the learned potential PET-MAD-S v1.6.0 (112 atoms): 397 s on 4 vCPUs (AMD EPYC).", "test of whether clusters break a slab's bonds, on the learned potential PET-OMat-S v1.0.0 (112 atoms): 156 s on 4 vCPUs (AMD EPYC).", "drawing of a cluster's random starts, 14 runs (109 to 114 atoms): 2 to 3 s each on 4 vCPUs (AMD EPYC).", "r²SCAN+rVV10 points that relax a cluster (first steps chosen on PET-OMat-S v1.0.0, corrected to them), in the DFT code (109 atoms): 557 s on 8 vCPUs (AMD EPYC).", "r²SCAN+rVV10 points that relax a cluster, with the search for lower states, in the DFT code (109 atoms): 750 s on 16 vCPUs (AMD EPYC).", "PBEsol relaxation of a clean slab, 2 runs (108 atoms): 50 to 159 s each on 16 vCPUs (AMD EPYC).", "PBEsol points that relax a cluster, with the search for lower states, in the DFT code (109 atoms): 526 s on 16 vCPUs (AMD EPYC).", "rev-vdW-DF2 relaxation of a clean slab, 2 runs (108 atoms): 60 to 187 s each on 16 vCPUs (AMD EPYC).", "rev-vdW-DF2 points that relax a cluster, with the search for lower states, in the DFT code (109 atoms): 314 s on 16 vCPUs (AMD EPYC).", "r²SCAN+rVV10 single point of a clean slab, with the search for lower states, in the DFT code (108 atoms): 292 s on 16 vCPUs (AMD EPYC).", "r²SCAN+rVV10 states of a free atom in the DFT code (1 atoms): 34 s on 8 vCPUs (AMD EPYC).", "r²SCAN+rVV10 relaxation of a bulk metal in the DFT code (1 atoms): 11 s on 8 vCPUs (AMD EPYC).", "r²SCAN+rVV10 single point of a clean slab, for its band edges, in the DFT code (108 atoms): 10 s on one H200.", "PBEsol single point of a clean slab, with the search for lower states, in the DFT code (108 atoms): 125 s on 16 vCPUs (AMD EPYC).", "PBEsol states of a free atom in the DFT code (1 atoms): 13 s on 8 vCPUs (AMD EPYC).", "PBEsol relaxation of a bulk metal in the DFT code (1 atoms): 8 s on 8 vCPUs (AMD EPYC).", "rev-vdW-DF2 single point of a clean slab, with the search for lower states, in the DFT code (108 atoms): 132 s on 16 vCPUs (AMD EPYC).", "rev-vdW-DF2 states of a free atom in the DFT code (1 atoms): 24 s on 8 vCPUs (AMD EPYC).", "rev-vdW-DF2 relaxation of a bulk metal in the DFT code (1 atoms): 8 s on 8 vCPUs (AMD EPYC).", "HSE06+D3(BJ) single point of a clean slab, with the search for lower states, in the DFT code (108 atoms): 84 s on one H200.", "HSE06+D3(BJ) states of a free atom in the DFT code (1 atoms): 25 s on 8 vCPUs (AMD EPYC).", "HSE06+D3(BJ) single point of a clean slab, for its band edges, in the DFT code (108 atoms): 15 s on one H200."]}